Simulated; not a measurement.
{"property": "nucleation of a metal on a surface: a small cluster, flat against heaped", "metal": "Sb", "atoms": 5, "substrate": "bare TaC(100)", "series": ["Sb clusters on bare TaC(100), by the number of atoms", "Clusters of 5 atoms on bare TaC(100), by the metal", "Clusters of 5 Sb atoms, by the substrate"], "slab": "The slab was cut from the bulk crystal, with 4 atomic layers. The lowest 2 are held at the bulk's places. Its cell has 104 atoms. ", "method": "Plane-wave PAW DFT, with a dipole correction, a 3×3 k-mesh and 0.15 eV of Gaussian smearing, from which the energies are extrapolated to none. r²SCAN+rVV10 (cutoff 450 eV) chose the structures. RPBE (420 eV) and PBEsol (420 eV) relaxed those again wherever they give a value, with no wider search. All are on r²SCAN+rVV10's lattice. In the DFT code each final energy had a search for lower electronic states with collinear spins, which doesn't try every magnetic order. There is no spin–orbit, zero-point or thermal term, and no vibrations were calculated. The free atom is in each method's lowest state, which needn't be the real atom's.", "search": "The learned potentials PET-MAD-S v1.6.0 and PET-OMat-S v1.0.0 (with D3) and a third one relaxed 530 random, grown and altered starts, and any that split or came within 4.3 Å of its periodic image was dropped. r²SCAN+rVV10 at 450 eV on a 2×2 k-mesh shifted off Γ began to relax 20 of their low structures, and went on with 5, of which 2 had the full settings. A potential also chose some of the relaxations' steps, but every structure here ends on DFT's own forces (at most 0.06 eV/Å, or 0.08 in the other relaxed methods).", "definitions": "A cluster is heaped if an atom sits on top of others, or stands over 1.2 Å above one and clearly further from the slab, so an upright one counts. Any other is called flat, and can be tilted, puckered or even three-dimensional. Either may be a saddle. One under which a bond of the slab has parted counts apart, as reacted. Reactions, alloying and defects weren't searched for. But for their difference, the energies are of the lower of flat and heaped, and a positive binding is a gain.", "known_errors": "This method missed our own marks against measurements. In r²SCAN+rVV10, dimers' binding on metals had a median error of 47% (0.09 eV; always guessing the measured median gives 34%), too strong in 6 of 14, with the right sign in 10 of 11 changes over 0.1 eV. Lone atoms' binding, nearly all on metals, had a median error of 26% (0.53 eV; always guessing the measured median gives 15%), too strong in 21 of 26, with the right sign in 48 of 62 changes over 0.1 eV. Whether the flat cluster of six is the lower gave the observed wetting in 50 of 59 pairs, and wrongly said 'wets' in 9 and 'does not wet' in 0, while guessing that metals alone are wetted gets 50. No nitride, silica or passivated face was among these. A search of twice the effort from another seed, on 25 random pairs of this sort, ended over 0.1 eV lower for 8 of 129 structures and as much higher for 1 (by at most 1.2 eV, or 11% of that one's binding against free atoms). It found 6 forms that the first hadn't, and missed 3. With a denser mesh (and a metal one layer thicker) or a wider sheet, the binding per atom of 12 clusters of four against free atoms moved by at most 0.09 eV (2%). Heaped less flat moved by at most 0.11 eV (10% of its mean size), but for one case whose new search missed the lowest heap, by 2.0 eV.", "energies_eV": {"heaped less flat, for the whole cluster (positive if flat is lower)": {"r²SCAN+rVV10": 0.53, "RPBE": 0.33, "PBEsol": 0.17}, "binding per atom, against lone adatoms": {"r²SCAN+rVV10": -0.27, "RPBE": -0.17, "PBEsol": -0.28}, "binding of the last atom, against a lone adatom": {"r²SCAN+rVV10": -0.21, "RPBE": -0.23, "PBEsol": -0.17}, "binding per atom, against free atoms": {"r²SCAN+rVV10": 3.1, "RPBE": 2.45, "PBEsol": 3.32}, "binding against two clusters, of 3 and 2 atoms": {"r²SCAN+rVV10": 0.62, "RPBE": 0.73}}, "agreement_on_the_sign": {"heaped less flat, for the whole cluster (positive if flat is lower)": "all 3 methods agree", "binding per atom, against lone adatoms": "all 3 methods agree"}, "structures_in_r²SCAN+rVV10": {"surface_cell_ang": [[11.35, 0.0], [0.0, 11.35]], "flat": {"shape": "planar", "raised_atoms": 0, "distances_between_neighbours_ang": [2.84, 2.85, 2.86, 2.86, 3.51], "each_atom's_nearest_in_the_slab_ang": ["Ta 3.04, Ta 3.04, C 3.26, C 3.32", "Ta 2.97, Ta 3.04, C 3.21, C 3.30", "Ta 3.00, Ta 3.02, C 3.24, C 3.24", "C 2.18", "Ta 2.99, Ta 3.03, C 3.25, C 3.25"], "heights_over_the_clean_slab's_highest_atom_but_H_ang": [2.76, 2.68, 2.7, 2.03, 2.69], "largest_move_of_a_slab_atom_but_H_ang": 0.62, "bader_charge_e": -0.84, "atoms'_Hirshfeld_moments_muB": [0.0, 0.0, 0.0, 0.0, 0.0], "moment_of_the_cell_muB": 0.0, "work_function_eV": 4.24, "binding_within_the_cluster_lifted_off_and_frozen_eV": 7.42, "binding_of_that_frozen_cluster_to_the_slab_eV": 8.09, "distance_to_its_periodic_image_ang": 5.8, "atoms_from_its_middle_ang": ["Sb 1.07 -0.23 0.19", "Sb 0.46 2.55 0.11", "Sb -1.71 -0.87 0.13", "Sb 2.49 -3.36 -0.54", "Sb -2.31 1.92 0.12"], "nearest_slab_atoms_ang": ["C 2.45 -3.16 -2.71", "Ta 1.12 3.38 -2.67", "Ta -3.22 2.52 -2.67", "Ta 2.90 -5.41 -2.70", "Ta -0.61 0.78 -2.12", "Ta -2.35 -1.83 -2.67", "Ta 2.00 -0.92 -2.63", "Ta 4.68 -2.71 -2.70", "Ta 0.22 -3.63 -2.70", "C -1.05 2.97 -2.69", "C -0.16 -1.42 -2.66", "C -2.80 0.34 -2.68", "C 1.59 1.21 -2.68"]}, "heaped": {"shape": "three-dimensional", "raised_atoms": 1, "distances_between_neighbours_ang": [2.98, 2.99, 3.0, 3.0, 3.34, 3.35, 3.36, 3.37], "each_atom's_nearest_in_the_slab_ang": ["C 2.59, Ta 2.94, Ta 2.94", "C 2.57, Ta 2.94, Ta 2.94", "C 2.58, Ta 2.94, Ta 2.94", "C 2.60, Ta 2.94, Ta 2.95", "C 4.33"], "heights_over_the_clean_slab's_highest_atom_but_H_ang": [2.37, 2.36, 2.37, 2.38, 4.2], "largest_move_of_a_slab_atom_but_H_ang": 0.2, "bader_charge_e": -0.52, "atoms'_Hirshfeld_moments_muB": [0.0, 0.0, 0.0, 0.0, 0.0], "moment_of_the_cell_muB": 0.0, "work_function_eV": 4.32, "binding_within_the_cluster_lifted_off_and_frozen_eV": 8.12, "binding_of_that_frozen_cluster_to_the_slab_eV": 6.85, "distance_to_its_periodic_image_ang": 7.9, "atoms_from_its_middle_ang": ["Sb 1.96 -1.33 -0.36", "Sb 1.33 1.98 -0.38", "Sb -1.98 1.31 -0.37", "Sb -1.32 -1.97 -0.36", "Sb 0.00 0.00 1.46"], "nearest_slab_atoms_ang": ["C 1.78 2.66 -2.81", "C -2.67 1.77 -2.81", "C 2.67 -1.79 -2.81", "C -1.79 -2.68 -2.81", "Ta 2.19 0.43 -2.72", "Ta -0.44 2.18 -2.72", "Ta 0.43 -2.20 -2.72", "Ta -2.19 -0.45 -2.72"]}}, "lone_adatom": {"binding_against_the_free_atom_eV": {"r²SCAN+rVV10": 3.37, "RPBE": 2.62, "PBEsol": 3.6}, "in_r²SCAN+rVV10": {"each_atom's_nearest_in_the_slab_ang": ["C 2.16"], "heights_over_the_clean_slab's_highest_atom_but_H_ang": [2.01], "largest_move_of_a_slab_atom_but_H_ang": 0.15, "bader_charge_e": -0.14, "atoms'_Hirshfeld_moments_muB": [0.0], "moment_of_the_cell_muB": 0.0, "work_function_eV": 3.81}}, "free_atom's_unpaired_electrons": {"r²SCAN+rVV10": 3.0, "RPBE": 3.0, "PBEsol": 3.0}, "clean_slab_in_r²SCAN+rVV10": {"work_function_eV": 3.57}, "other_runs": "Those of the lone adatom, the clean slab and the other references are in this pair's record of two atoms, and each smaller cluster's in its own.", "run_times": ["relaxations with a learned potential, and not DFT, 5 runs (109 atoms): 1 to 22 s each on one shared H100.", "search for a cluster's structures on the learned potential PET-MAD-S v1.6.0 (109 atoms): 808 s on 8 vCPUs (AMD EPYC).", "search for a cluster's structures on the learned potential PET-OMat-S v1.0.0 (109 atoms): 368 s on 8 vCPUs (Intel Xeon).", "r²SCAN+rVV10 points of a first look at a cluster, in the DFT code, 7 runs (109 atoms): 12 to 19 s each on one H100.", "r²SCAN+rVV10 points of a first look at a cluster (first steps chosen on PET-MAD-S v1.6.0, corrected to them), in the DFT code, 8 runs (109 atoms): 20 to 35 s each on one H100.", "r²SCAN+rVV10 points of a first look at a cluster (first steps chosen on PET-OMat-S v1.0.0, corrected to them), in the DFT code, 5 runs (109 atoms): 18 to 21 s each on one H100.", "r²SCAN+rVV10 points that relax a cluster (first steps chosen on PET-OMat-S v1.0.0, corrected to them), in the DFT code (109 atoms): 22 s on one H100.", "r²SCAN+rVV10 points that relax a cluster (first steps chosen on PET-MAD-S v1.6.0, corrected to them), in the DFT code, 2 runs (109 atoms): 27 to 32 s each on one H100.", "r²SCAN+rVV10 points that relax a cluster, with the search for lower states, in the DFT code, 2 runs (109 atoms): 49 to 52 s each on one H100.", "RPBE points that relax a cluster, with the search for lower states, in the DFT code, 2 runs (109 atoms): 34 to 48 s each on one H100.", "PBEsol points that relax a cluster, with the search for lower states, in the DFT code, 2 runs (109 atoms): 35 to 37 s each on one H100.", "r²SCAN+rVV10 single points of a cluster lifted off its slab, with the search for lower states, in the DFT code, 2 runs (5 atoms): 11 to 12 s each on one H100."]}